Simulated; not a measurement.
{"formula": "InAsO4", "space_group": "Pnma", "property": "phonon spectrum", "method": {"name": "harmonic phonons by finite displacements in r²SCAN", "program": "The DFT code for the forces and phonopy 4.13 for the interpolation, with our own scripts for the force constants and sums", "known_error": "In our tests of r²SCAN on insulators without moments, the highest optical frequency at Γ, without any longitudinal shift, was typically 1.3% from the measured one (91 crystals) and the entropy at 298 K 1.2% (62), with nine in ten within about 6 and 4%, but one soft polar mode was 30% too low."}, "notes": ["The force constants are from frozen waves at 8 distinct wavevectors, on a superlattice that is at least 9 Å across.", "The LO–TO splitting is from Born charges and ε∞ found by perturbation theory with r²SCAN.", "The optical frequencies at Γ are without the shift of the longitudinal modes.", "On a superlattice under 10 Å across the displacements may be off by 5% or more, since it has few of the long waves on which they rest.", "The sums over the modes are given whether or not the crystal survives to each temperature, and leave out anharmonicity and thermal expansion.", "An instability between the calculated wavevectors could be missed, as could a weak one to a uniform strain.", "The Debye temperature is that of a Debye spectrum with the same mean frequency, and can lie far from the usual one, which rests on the sound waves.", "The dispersion's lines are in the reciprocal axes of the conventional cell, and run from Γ up to the wave that doubles the primitive cell. A point with * is interpolated, which is least sure for the lowest branches, and can make a real mode imaginary. At ζ = 0 the longitudinal modes have their shift for that direction. On a superlattice under 10 Å across, a low mode with * can be off by half or more, as one was in our test of HfVGe.", "Wavevectors q are in the reciprocal axes of the conventional cell.", "The remaining notes are on the crystal's structure and ground state.", "The gap in r²SCAN is typically 20 to 30% too narrow, by our tests."], "values": {"has_imaginary_modes": false, "highest_frequency_cm-1": 939, "optical_frequencies_at_gamma_cm-1": [46, 64, 74, 84, 113, 116, 119, 128, 131, 133, 138, 144, 153, 159, 163, 183, 191, 193, 194, 200, 207, 220, 234, 240, 240, 241, 242, 263, 271, 318, 336, 341, 349, 351, 363, 364, 370, 371, 373, 378, 389, 397, 408, 428, 428, 442, 444, 444, 447, 502, 511, 549, 549, 736, 744, 753, 759, 772, 790, 802, 837, 879, 887, 888, 888, 894, 895, 900, 911], "highest_longitudinal_frequency_at_gamma_cm-1": 939, "frequencies_at_zone_boundary_cm-1": {"q = (1/2, 0, 0)": [37, 37, 52, 52, 80, 80, 103, 103, 121, 121, 137, 137, 140, 140, 141, 141, 150, 150, 183, 183, 184, 184, 202, 202, 226, 226, 247, 247, 254, 254, 276, 276, 332, 332, 351, 351, 352, 352, 370, 370, 371, 371, 389, 389, 403, 403, 434, 434, 445, 445, 445, 445, 507, 507, 549, 549, 746, 746, 766, 766, 789, 789, 840, 840, 884, 884, 888, 888, 897, 897, 914, 914], "q = (1/2, 0, 1/2)": [56, 56, 59, 59, 91, 91, 125, 125, 128, 128, 137, 137, 137, 137, 151, 151, 163, 163, 169, 169, 194, 194, 215, 215, 219, 219, 222, 222, 230, 230, 266, 266, 309, 309, 330, 330, 358, 358, 361, 361, 364, 364, 391, 391, 434, 434, 434, 434, 448, 448, 455, 455, 521, 521, 540, 540, 741, 741, 755, 755, 810, 810, 831, 831, 888, 888, 889, 889, 891, 891, 922, 922], "q = (0, 0, 1/2)": [62, 62, 85, 85, 88, 88, 118, 118, 119, 119, 131, 131, 137, 137, 147, 147, 174, 174, 180, 180, 187, 187, 210, 210, 223, 223, 225, 225, 234, 234, 247, 247, 313, 313, 337, 337, 356, 356, 360, 360, 370, 370, 384, 384, 431, 431, 431, 431, 451, 451, 458, 458, 523, 523, 538, 538, 744, 744, 758, 758, 805, 805, 833, 833, 886, 886, 889, 889, 891, 891, 924, 924], "q = (0, 1/2, 1/2)": [67, 67, 80, 80, 95, 95, 115, 115, 130, 130, 138, 138, 148, 148, 150, 150, 155, 155, 165, 165, 200, 200, 209, 209, 219, 219, 224, 224, 235, 235, 241, 241, 326, 326, 334, 334, 344, 344, 366, 366, 368, 368, 377, 377, 415, 415, 438, 438, 452, 452, 462, 462, 529, 529, 537, 537, 744, 744, 755, 755, 814, 814, 823, 823, 882, 882, 890, 890, 900, 900, 917, 917], "q = (0, 1/2, 0)": [70, 70, 74, 74, 85, 85, 102, 102, 105, 105, 125, 125, 129, 129, 134, 134, 148, 148, 188, 188, 196, 196, 211, 211, 235, 235, 245, 245, 250, 250, 250, 250, 329, 329, 348, 348, 358, 358, 366, 366, 371, 371, 384, 384, 411, 411, 414, 414, 436, 436, 456, 456, 535, 535, 566, 566, 740, 740, 756, 756, 780, 780, 816, 816, 881, 881, 883, 883, 909, 909, 926, 926], "q = (1/2, 1/2, 1/2)": [71, 71, 71, 71, 109, 109, 109, 109, 121, 121, 121, 121, 147, 147, 147, 147, 181, 181, 181, 181, 204, 204, 204, 204, 214, 214, 214, 214, 238, 238, 238, 238, 325, 325, 325, 325, 357, 357, 357, 357, 374, 374, 374, 374, 425, 425, 425, 425, 459, 459, 459, 459, 533, 533, 533, 533, 747, 747, 747, 747, 820, 820, 820, 820, 884, 884, 884, 884, 910, 910, 910, 910], "q = (1/2, 1/2, 0)": [71, 71, 71, 71, 84, 84, 84, 84, 115, 115, 115, 115, 141, 141, 141, 141, 184, 184, 184, 184, 205, 205, 205, 205, 222, 222, 222, 222, 254, 254, 254, 254, 337, 337, 337, 337, 363, 363, 363, 363, 378, 378, 378, 378, 413, 413, 413, 413, 447, 447, 447, 447, 547, 547, 547, 547, 755, 755, 755, 755, 798, 798, 798, 798, 883, 883, 883, 883, 916, 916, 916, 916]}, "dispersion_cm-1": {"(ζ, 0, 0)": {"ζ = 0": [0, 0, 0, 47, 64, 74, 84, 113, 116, 119, 128, 131, 138, 144, 153, 159, 162, 163, 183, 191, 193, 194, 200, 207, 226, 234, 240, 241, 242, 244, 271, 286, 318, 336, 349, 351, 351, 363, 364, 370, 373, 378, 388, 389, 397, 408, 428, 442, 444, 444, 444, 447, 502, 511, 549, 549, 736, 753, 759, 772, 779, 802, 837, 843, 879, 887, 888, 888, 894, 900, 911, 918], "ζ = 1/4*": [21, 29, 45, 54, 63, 76, 84, 116, 121, 124, 125, 134, 140, 142, 148, 154, 154, 158, 180, 187, 189, 193, 196, 209, 217, 239, 244, 244, 248, 248, 271, 283, 322, 340, 342, 351, 353, 360, 365, 370, 372, 376, 389, 389, 399, 406, 430, 439, 443, 445, 446, 446, 504, 510, 549, 549, 740, 751, 761, 770, 782, 798, 838, 843, 880, 887, 887, 888, 895, 899, 912, 917], "ζ = 1/2": [37, 37, 52, 52, 80, 80, 103, 103, 121, 121, 137, 137, 140, 140, 141, 141, 150, 150, 183, 183, 184, 184, 202, 202, 226, 226, 247, 247, 254, 254, 276, 276, 332, 332, 351, 351, 352, 352, 370, 370, 371, 371, 389, 389, 403, 403, 434, 434, 445, 445, 445, 445, 507, 507, 549, 549, 746, 746, 766, 766, 789, 789, 840, 840, 884, 884, 888, 888, 897, 897, 914, 914]}, "(0, ζ, 0)": {"ζ = 0": [0, 0, 0, 46, 64, 76, 84, 113, 116, 119, 128, 133, 138, 140, 144, 153, 163, 177, 183, 191, 193, 194, 200, 207, 220, 234, 240, 240, 241, 242, 263, 271, 318, 336, 341, 349, 351, 363, 364, 370, 371, 373, 389, 397, 401, 408, 428, 428, 442, 444, 444, 447, 502, 549, 549, 581, 736, 744, 753, 759, 772, 790, 802, 837, 879, 888, 888, 894, 895, 900, 911, 939], "ζ = 1/4*": [38, 39, 58, 60, 77, 78, 101, 108, 114, 117, 120, 121, 133, 133, 140, 148, 148, 172, 178, 192, 196, 201, 211, 212, 222, 224, 239, 243, 243, 250, 260, 264, 321, 337, 344, 348, 350, 362, 365, 369, 370, 375, 383, 392, 406, 406, 422, 425, 432, 441, 450, 455, 517, 546, 554, 577, 737, 743, 754, 758, 774, 787, 805, 830, 879, 884, 886, 886, 899, 912, 912, 935], "ζ = 1/2": [70, 70, 74, 74, 85, 85, 102, 102, 105, 105, 125, 125, 129, 129, 134, 134, 148, 148, 188, 188, 196, 196, 211, 211, 235, 235, 245, 245, 250, 250, 250, 250, 329, 329, 348, 348, 358, 358, 366, 366, 371, 371, 384, 384, 411, 411, 414, 414, 436, 436, 456, 456, 535, 535, 566, 566, 740, 740, 756, 756, 780, 780, 816, 816, 881, 881, 883, 883, 909, 909, 926, 926]}, "(0, 0, ζ)": {"ζ = 0": [0, 0, 0, 46, 64, 74, 84, 113, 119, 125, 128, 131, 133, 138, 144, 156, 159, 163, 184, 191, 193, 194, 200, 220, 234, 240, 240, 241, 241, 242, 263, 271, 318, 336, 341, 349, 354, 363, 364, 370, 371, 378, 389, 394, 397, 408, 428, 428, 442, 444, 444, 476, 502, 511, 549, 549, 736, 744, 753, 772, 786, 790, 831, 837, 879, 887, 888, 894, 895, 900, 911, 933], "ζ = 1/4*": [40, 53, 67, 70, 71, 87, 90, 115, 118, 123, 131, 133, 136, 138, 146, 156, 164, 172, 178, 184, 188, 197, 204, 217, 228, 228, 233, 233, 235, 235, 255, 265, 327, 332, 333, 335, 349, 357, 361, 365, 371, 374, 382, 389, 419, 420, 430, 433, 438, 444, 459, 469, 510, 520, 535, 552, 738, 746, 760, 761, 790, 806, 828, 837, 882, 888, 889, 889, 892, 896, 917, 930], "ζ = 1/2": [62, 62, 85, 85, 88, 88, 118, 118, 119, 119, 131, 131, 137, 137, 147, 147, 174, 174, 180, 180, 187, 187, 210, 210, 223, 223, 225, 225, 234, 234, 247, 247, 313, 313, 337, 337, 356, 356, 360, 360, 370, 370, 384, 384, 431, 431, 431, 431, 451, 451, 458, 458, 523, 523, 538, 538, 744, 744, 758, 758, 805, 805, 833, 833, 886, 886, 889, 889, 891, 891, 924, 924]}}, "density_of_states": {"bin_width_cm-1": 50, "percent_of_modes": [1, 8, 13, 8, 12, 2, 6, 10, 8, 3, 5, 1, 0, 0, 3, 4, 4, 7, 4]}, "mean_frequency_cm-1": 395, "mean_frequency_by_element_cm-1": {"In": 162, "As": 333, "O": 469}, "debye_temperature_of_the_mean_frequency_K": 758, "widest_gap_cm-1": 155, "branch_groups": [{"branches": 32, "range_cm-1": [0, 286], "kinetic_energy_percent": {"O": 45, "In": 34, "As": 22}}, {"branches": 20, "range_cm-1": [309, 476], "kinetic_energy_percent": {"O": 82, "As": 12}}, {"branches": 4, "range_cm-1": [502, 581], "kinetic_energy_percent": {"O": 82, "As": 14}}, {"branches": 8, "range_cm-1": [736, 843], "kinetic_energy_percent": {"O": 86, "As": 14}}, {"branches": 8, "range_cm-1": [879, 939], "kinetic_energy_percent": {"O": 88, "As": 12}}], "zero_point_energy_meV_per_atom": 73.5, "vibrational_free_energy_meV_per_atom": {"50 K": 73, "100 K": 71, "200 K": 62, "298 K": 45, "600 K": -41, "1000 K": -210}, "vibrational_entropy_J_per_K_mol_atoms": {"50 K": 1.6, "100 K": 5.4, "200 K": 13.2, "298 K": 19.8, "600 K": 34.2, "1000 K": 46.2}, "isochoric_heat_capacity_J_per_K_mol_atoms": {"50 K": 3.3, "100 K": 8.1, "200 K": 14.6, "298 K": 18.2, "600 K": 22.6, "1000 K": 24.0}, "isochoric_specific_heat_at_298_K_J_per_g_K": 0.43, "mean_on_site_force_constant_N_per_m": {"In": 260, "As": 779, "O": 273}, "rms_displacement_along_one_axis_at_298_K_Å": {"In": 0.082, "As": 0.071, "O": 0.095}, "rms_displacement_along_one_axis_at_0_K_Å": {"In": 0.036, "As": 0.035, "O": 0.059}, "rms_displacement_by_axis_at_298_K_Å": {"In": {"a": 0.084, "b": 0.068, "c": 0.091}, "As": {"a": 0.066, "b": 0.074, "c": 0.072}, "O": {"a": 0.098, "b": 0.086, "c": 0.099}}}, "measured": ["Measured on InAsO4 (phase not stated): heat capacity 119.32 J/(mol K) (298 K)."], "structure": {"cell": {"a": 9.323, "b": 6.962, "c": 4.95}, "sites": [["In", "4a", 0, 0, 0], ["As", "4c", 0.1797, 0.25, 0.4796], ["O", "4c", 0.1193, 0.25, 0.8051], ["O", "4c", 0.3628, 0.25, 0.44], ["O", "8d", 0.1269, 0.0441, 0.3382]], "relaxed_in": "r²SCAN", "starting_structure": "a guess, made by putting other elements into another crystal's structure, and relaxing or resizing it with learned potentials"}, "ground_state": {"method": "r²SCAN", "program": "dft", "energy_above_hull_meV_per_atom": 7, "magnetic_order": "none"}, "notes_on_the_results": {"notes": ["The zone's boundary is listed only where a wave doubles the cell. The softest mode there has 45% of its kinetic energy on In, 28% on As and 27% on O, and moves the atoms mostly along c. O moves furthest.", "The remaining notes are on the crystal's structure and ground state.", "The crystal lies 7 meV per atom above another structure of this formula, one from our own calculations in space group Pbcn."]}, "run_times": {"this_property": ["r²SCAN single point (24 atoms, 64 k-points): 27 s on 4 vCPUs (AMD EPYC).", "r²SCAN single point, 96 runs: from 10 s (24 atoms, 64 k-points) to 33 s (48 atoms, 32 k-points) on 16 vCPUs (AMD EPYC), summing to 33 min.", "r²SCAN DFPT permittivity and Born charges with their ground state (24 atoms, 36 k-points, further k-points of its own for the field's response): 21 s on 16 vCPUs (AMD EPYC).", "phonopy, phonon spectrum and thermal properties from given force constants (24 atoms): 9 s on 4 vCPUs (Intel Xeon).", "phonopy, phonon density of states from given force constants (24 atoms): 3 s on 4 vCPUs (Intel Xeon).", "phonopy, phonon dispersion from given force constants (24 atoms): 3 s on 4 vCPUs (Intel Xeon).", "Together these used 9.0 vCPU-hours."]}}